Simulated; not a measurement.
{"series": "The ideal strength of bcc crystals in shear on (0 0 1) along [1 0 0]", "what_changes": "the crystal", "about": "These values are gathered from the members' own records, and the series may have further members that aren't given here. A pair of members is compared in the methods that have both. The methods disagree on it if two put it in opposite orders, each by more than any stated margin, and it's otherwise too close to tell if one is within that margin. Signs are counted likewise. A percentage is null where the mean size is within the margin. Agreement between methods doesn't show that they're right.", "quantities": [{"quantity": "the peak stress, in GPa", "methods_and_checks": ["The ideal strength is the first peak of the true stress against the engineering strain, along a path that keeps the cell's periodicity and the symmetry that the load leaves. It is an upper bound for a crystal with no defects, and real ones usually fail far below it. Each functional followed its own path in VASP 6.6.1 (a patched build). On the cases calculated so far, the main method missed its check against published measurements, most of them taken from abstracts or at second hand: a crystal's lowest limit in shear differed from the stress at an indenter's first pop-in by 38% (1.9 GPa) at the median of 22 crystals, and was the higher in 12, and the order was right in 83% of the pairs whose measurements differ by over 30%."], "members": [{"member": "bcc Fe", "note": "The functionals can differ widely in Fe. In tension along [1 0 0], PBEsol's peak is over 80% higher than r²SCAN's and RPBE's.", "PBEsol": 18.9, "r2SCAN": 10.8, "RPBE": 12.7}, {"member": "bcc Nb", "note": "In r²SCAN the structure changes abruptly, or the stress dips, just past 3.5% strain and 0.34 GPa, so its highest stress may be another form's.", "r2SCAN": 13.0, "PBEsol": 14.3, "RPBE": 12.7}, {"member": "bcc Mo", "r2SCAN": 22.0, "PBEsol": 22.0, "RPBE": 20.0}, {"member": "bcc Ta", "r2SCAN": 13.5, "PBEsol": 14.9, "RPBE": 13.0}, {"member": "bcc W", "r2SCAN": 30.3, "PBEsol": 29.3, "RPBE": 26.9}], "agreement": {"margin": 0.2, "all methods": {"on_each_member's_sign": {"agree": 5, "disagree": 0}, "on_each_pair's_order": {"agree": 8, "disagree": 2}}, "r2SCAN against PBEsol": {"on_each_member's_sign": {"agree": 5, "disagree": 0}, "on_each_pair's_order": {"agree": 8, "disagree": 2}, "mean_difference": -1.96, "mean_absolute_difference_as_percent_of_the_mean_size": 11.9, "mean_absolute_difference_in_changes_between_members_as_percent_of_their_mean_size": 52.8}, "RPBE against PBEsol": {"on_each_member's_sign": {"agree": 5, "disagree": 0}, "on_each_pair's_order": {"agree": 8, "disagree": 1, "too_close_to_tell": 1}, "mean_difference": -2.82, "mean_absolute_difference_as_percent_of_the_mean_size": 14.2, "mean_absolute_difference_in_changes_between_members_as_percent_of_their_mean_size": 26.1}}}, {"quantity": "the strain at the peak, in per cent", "methods_and_checks": ["The ideal strength is the first peak of the true stress against the engineering strain, along a path that keeps the cell's periodicity and the symmetry that the load leaves. It is an upper bound for a crystal with no defects, and real ones usually fail far below it. Each functional followed its own path in VASP 6.6.1 (a patched build). On the cases calculated so far, the main method missed its check against published measurements, most of them taken from abstracts or at second hand: a crystal's lowest limit in shear differed from the stress at an indenter's first pop-in by 38% (1.9 GPa) at the median of 22 crystals, and was the higher in 12, and the order was right in 83% of the pairs whose measurements differ by over 30%."], "members": [{"member": "bcc Fe", "note": "The functionals can differ widely in Fe. In tension along [1 0 0], PBEsol's peak is over 80% higher than r²SCAN's and RPBE's.", "PBEsol": 18.4, "r2SCAN": 14.0, "RPBE": 16.3}, {"member": "bcc Nb", "note": "In r²SCAN the structure changes abruptly, or the stress dips, just past 3.5% strain and 0.34 GPa, so its highest stress may be another form's.", "r2SCAN": 29.8, "PBEsol": 29.8, "RPBE": 29.8}, {"member": "bcc Mo", "r2SCAN": 24.5, "PBEsol": 24.5, "RPBE": 24.5}, {"member": "bcc Ta", "r2SCAN": 21.9, "PBEsol": 23.6, "RPBE": 21.9}, {"member": "bcc W", "r2SCAN": 24.5, "PBEsol": 23.5, "RPBE": 22.6}], "agreement": {"margin": 2.0, "all methods": {"on_each_member's_sign": {"agree": 5, "disagree": 0}, "on_each_pair's_order": {"agree": 7, "disagree": 0, "too_close_to_tell": 3}}, "r2SCAN against PBEsol": {"on_each_member's_sign": {"agree": 5, "disagree": 0}, "on_each_pair's_order": {"agree": 7, "disagree": 0, "too_close_to_tell": 3}, "mean_difference": -1.02, "mean_absolute_difference_as_percent_of_the_mean_size": 5.9, "mean_absolute_difference_in_changes_between_members_as_percent_of_their_mean_size": 52.5}, "RPBE against PBEsol": {"on_each_member's_sign": {"agree": 5, "disagree": 0}, "on_each_pair's_order": {"agree": 7, "disagree": 0, "too_close_to_tell": 3}, "mean_difference": -0.94, "mean_absolute_difference_as_percent_of_the_mean_size": 3.9, "mean_absolute_difference_in_changes_between_members_as_percent_of_their_mean_size": 24.8}}}]}